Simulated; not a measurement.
{"formula": "Mg2Rh3", "space_group": "C2/m", "property": "plasma frequency and Fermi velocity", "method": {"name": "r²SCAN", "program": "The DFT code and BoltzTraP2 26.3.1", "known_error": "In our tests on 28 metals, its plasma frequencies missed the measured ones by 13% in the median and were mostly too high, most of all in the magnets Fe and FeSn, at 1.7 and 2.6 times the measured."}, "notes": ["BoltzTraP2 interpolated the bands from 1152 irreducible k-points. The sums over the Fermi surface are at 300 K, without spin–orbit coupling. The plasma frequency is Drude's, unscreened. All electrons are taken to have one mean free path λ, which isn't calculated. Correlations that make electrons heavier are left out."], "values": {"plasma_frequency_eV": 3.0, "rms_fermi_velocity_1e5_m_per_s": 3.29, "resistivity_times_mean_free_path_1e-16_ohm_m2": 19.7, "lowest_plasma_frequency_eV": 1.34, "highest_plasma_frequency_eV": 4.36, "resistivity_times_mean_free_path_along_best_axis_1e-16_ohm_m2": 10.7, "resistivity_times_mean_free_path_along_worst_axis_1e-16_ohm_m2": 78.3}, "structure": {"cell": {"a": 18.556, "b": 5.105, "c": 8.472, "beta": 97.02}, "sites": [["Mg", "4i", 0.0215, 0, 0.6826], ["Mg", "4i", 0.2792, 0, 0.5841], ["Mg", "4i", 0.29, 0, 0.9434], ["Mg", "4i", 0.4218, 0, 0.5009], ["Mg", "4i", 0.4444, 0, 0.1139], ["Rh", "2a", 0, 0, 0], ["Rh", "4i", 0.1302, 0, 0.4714], ["Rh", "4i", 0.1361, 0, 0.9694], ["Rh", "4i", 0.2157, 0, 0.2431], ["Rh", "8j", 0.0907, 0.2642, 0.2044], ["Rh", "8j", 0.1684, 0.2509, 0.7311]], "relaxed_in": "r²SCAN", "starting_structure": "a guess, made by putting other elements into another crystal's structure, and relaxing or resizing it with learned potentials"}, "ground_state": {"method": "r²SCAN", "program": "dft", "energy_above_hull_meV_per_atom": 34, "magnetic_order": "none"}, "notes_on_the_results": {"notes": ["The plasma frequency is 4.36 eV along b, 2.50 at 2° from the normal to the ab plane and 1.34 at 2° from a, with a root mean square of 3.00. On their own k-mesh, these sums have 0.51 states per eV and atom at the Fermi level.", "The resistivity times λ is 10.7 × 10⁻¹⁶ Ω m² along b, 21.8 at 3° from c and 78.3 at 3° from the normal to the bc plane, with a harmonic mean of 19.7."]}, "run_times": {"this_property": ["r²SCAN single point with band energies, 9 runs (25 atoms, 128 k-points): from 28 s (bands at 58 k-points) to 2.6 min (bands at 384 k-points) on 16 vCPUs (Intel Xeon), summing to 14 min.", "BoltzTraP2, band interpolation and Boltzmann transport, 4 runs (25 atoms): from 3 s (14 bands, 58 irreducible k-points) to 10 s (15 bands, 1,152 irreducible k-points) on 4 vCPUs (AMD EPYC), summing to 20 s.", "Together these used 3.7 vCPU-hours."]}}